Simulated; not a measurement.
{"material": "I4₁/amd TbPO₄(100) on I4₁/amd HfSiO₄(100)", "family": "junctions of semiconductors and insulators", "design": {"substrate": "HfSiO4", "film": "TbPO4", "fit": 1}, "method": "One abrupt interface between two stoichiometric slabs in vacuum, at 0 K, with the film strained to the substrate. Indices are on the axes of each space group's standard setting. Each crystal was relaxed beforehand in r²SCAN+rVV10 in VASP. The learned potential PET-MAD ranked its faces and endings, and with D3 chose the arrangement, and but for magnetic metals and some other magnets set the film's thinning and inner displacements and each slab's far face, which DFT holds as they are. r²SCAN+rVV10 in our DFT code (PAW, 480 eV, dipole correction) relaxed up to 6 Å on each side of the interface, and the same atoms of each slab alone, for up to three pairs of endings. The values are those of the pair with the highest work of separation less the cost of its two cuts, which is the potential's less what the bare slabs gain in DFT. Band edges are those of the unstrained bulk crystals in HSE06, plus any spin–orbit shift from r²SCAN in VASP, lined up by the atoms' potentials in each slab's middle, and followed to the interface along any field there.", "check_against_measurements": {"summary": "The valence offsets were compared with published measurements on 103 pairs, whatever face was measured, and the conduction offsets on 40, many of them derived from measured gaps. They were 0.91 and 0.93 eV off (root mean square). Half of the valence offsets were within 0.38 eV, but 19 missed by over 1 eV, and the worst by 3.9 eV. Sorted afterwards, those with a face that is said to be made neutral by a partly filled plane, or with a warning of a field, did no better than predicting no change, and those with a gap of over 6 eV were about 1.2 eV off. The work and the dipole are unchecked. About a fifth of the library was added after this comparison: most of its magnets, ordered alloys and semimetals, every crystal of over 24 atoms, and those with Pr, Nd or a noble gas.", "properties": {"valence offset": {"bar": "missed, with a mean error in a change of 0.92 eV, against a bar of 0.35 and 1.76 for predicting no change", "least_change_taken_as_resolved": "0.95 eV"}, "conduction offset": {"bar": "missed, with a mean error in a change of 0.70 eV, against a bar of 0.35 and 1.42 for predicting no change", "least_change_taken_as_resolved": "0.95 eV"}}}, "known_limit": "Where our DFT code holds a lanthanide's 4f shell in the core, it uses pslibrary's PAW files with an added f projector. That projector was set by agreement with VASP, so a repeat in VASP isn't wholly independent.", "warnings": ["The 4f electrons of Tb are held in the core, as for a trivalent atom, by pslibrary's PAW files with an added f projector that was set by agreement with VASP.", "Nothing tests how far the two crystals would react in time, or whether this interface could be grown. Other faces, endings or oxygen contents can give very different values."], "substrate": {"formula": "HfSiO4", "space_group": "I4_1/amd", "lattice_lengths_A": [6.557, 6.557, 5.963], "face": "(100)", "cells_in_the_ending": 1, "outer_planes_before_relaxing": "O₂, Hf₂Si₂O₄ at 1.2 Å, O₂ at 2.4 Å", "on_the_relaxed_bare_face": "each element's outermost atom lies at a depth of 0.0 Å for O, 1.1 Å for Si and 1.2 Å for Hf", "hse06_gap_eV": 7.29, "r2scan_rvv10_gap_without_spin_orbit_coupling_eV": 6.06, "spin_orbit_coupling_included": true, "bare_ionisation_energy_eV": 9.15, "bare_electron_affinity_eV": 1.86}, "film": {"formula": "TbPO4", "space_group": "I4_1/amd", "lattice_lengths_A": [6.882, 6.882, 6.04], "face": "(100)", "cells_in_the_ending": 1, "outer_planes_before_relaxing": "O₂, Tb₂P₂O₄ at 1.2 Å, O₂ at 2.4 Å", "on_the_relaxed_bare_face": "each element's outermost atom lies at a depth of 0.0 Å for O, 1.1 Å for P and 1.3 Å for Tb", "note": "The lattice lengths are the unstrained crystal's, and the bare levels the strained film's.", "hse06_gap_eV": 7.91, "r2scan_rvv10_gap_without_spin_orbit_coupling_eV": 6.7, "spin_orbit_coupling_included": true, "bare_ionisation_energy_eV": 8.92, "bare_electron_affinity_eV": 1.01}, "fit": "1 cell of TbPO₄(100) on 1 of HfSiO₄(100), with [001] along [001], in 39.1 Å² and 144 atoms; the film is strained by −1.3% and −4.7% in the plane and +1.2% along its normal", "values": {"valence_offset_eV": -0.23, "conduction_offset_eV": 0.39, "work_of_separation_J_per_m2": 2.23, "shortest_distance_across_A": 2.2, "interface_dipole_eV": -0.46, "alignment": "straddling (type I), with the lower conduction edge in HfSiO₄ and the higher valence edge in HfSiO₄"}, "standard_errors": {}, "definitions": {"valence_offset_eV": "The film's valence edge less the substrate's.", "conduction_offset_eV": "The film's conduction edge less the substrate's.", "work_of_separation_J_per_m2": "The energy to part the interface into two relaxed slabs, with the film still strained.", "shortest_distance_across_A": "The shortest distance between an atom of the substrate and one of the film.", "interface_dipole_eV": "How far joining raises the film's levels against the substrate's, from where a common vacuum level puts them."}, "search": ["the learned potential PET-MAD, with D3's dispersion, relaxed 32 placings, and has a work of separation of 2.17 J/m² for this one", "HfSiO₄ ends, before relaxing and in one cell of its face, in O₂, Hf₂Si₂O₄ at 1.2 Å, O₂ at 2.4 Å", "TbPO₄ ends, before relaxing and in one cell of its face, in O₂, Tb₂P₂O₄ at 1.2 Å, O₂ at 2.4 Å", "the potential has no spin, and was given Y in place of Tb"], "other_endings": [], "bonding": "shortest distance across 2.20 Å (O–Hf, the film's atom first); contacts within 1.17 times their covalent radii and 0.7 Å of both atoms' shortest: O–Hf 5.1 per nm² at 2.20 Å, Tb–O 5.1 per nm² at 2.24 Å", "structure": {"cell_A": [[5.963, 0.0, 0.0], [0.0, 6.557, 0.0], [0.0, 0.0, 53.76]], "symbols": "O O Hf Hf Si Si O O O O O O O O Hf Hf Si Si O O O O O O O O Hf Hf Si Si O O O O O O O O Hf Hf Si Si O O O O O O O O Hf Hf Si Si O O O O O O O O Hf Hf Si Si O O O O O O O O Tb Tb P P O O O O O O O O Tb Tb P P O O O O O O O O Tb Tb P P O O O O O O O O Tb Tb P P O O O O O O O O Tb Tb P P O O O O O O O O Tb Tb P P O O O O O O", "substrate_atoms": 72, "positions_from_the_learned_potential_A": [[4.72, 3.28, 7.1], [5.71, 0.0, 7.1], [1.42, 6.56, 8.33], [3.05, 3.28, 8.33], [5.93, 3.28, 8.15], [4.51, 6.55, 8.15], [1.11, 2.09, 8.15], [3.36, 1.18, 8.15], [1.11, 4.46, 8.15], [3.36, 5.37, 8.15], [5.49, 6.56, 9.5], [4.95, 3.28, 9.5], [1.88, 6.56, 10.35], [2.59, 3.28, 10.35], [4.49, 3.28, 11.55], [5.94, 6.56, 11.55], [2.97, 6.56, 11.56], [1.5, 3.28, 11.56], [4.04, 5.34, 11.57], [0.43, 4.49, 11.57], [4.04, 1.21, 11.57], [0.43, 2.06, 11.57], [2.57, 3.28, 12.78], [1.9, 6.56, 12.78], [4.89, 3.28, 13.63], [5.55, 6.56, 13.63], [1.49, 6.56, 14.84], [2.98, 3.28, 14.84], [0.0, 3.28, 14.84], [4.47, 6.56, 14.84], [1.08, 2.07, 14.84], [3.4, 1.21, 14.84], [1.08, 4.49, 14.84], [3.4, 5.34, 14.84], [5.55, 0.0, 16.06], [4.89, 3.28, 16.06], [1.9, 6.56, 16.91], [2.57, 3.28, 16.91], [4.47, 3.28, 18.12], [0.0, 6.56, 18.12], [2.98, 6.56, 18.12], [1.49, 3.28, 18.12], [4.06, 5.34, 18.12], [0.41, 4.49, 18.12], [4.06, 1.21, 18.12], [0.41, 2.07, 18.12], [2.57, 3.28, 19.33], [1.9, 6.56, 19.33], [4.89, 3.28, 20.19], [5.55, 6.56, 20.19], [1.49, 0.0, 21.4], [2.98, 3.28, 21.4], [5.96, 3.28, 21.4], [4.48, 6.56, 21.4], [1.07, 2.07, 21.4], [3.4, 1.21, 21.4], [1.07, 4.49, 21.4], [3.4, 5.34, 21.4], [5.55, 6.56, 22.62], [4.89, 3.28, 22.62], [1.91, 0.0, 23.46], [2.56, 3.28, 23.46], [4.47, 3.28, 24.69], [5.96, 0.0, 24.68], [2.97, 0.0, 24.69], [1.5, 3.28, 24.69], [4.06, 5.35, 24.7], [0.42, 4.49, 24.7], [4.06, 1.21, 24.69], [0.42, 2.07, 24.69], [2.6, 3.28, 25.87], [1.87, 0.0, 25.87], [1.97, 0.0, 46.66], [2.51, 3.29, 46.66], [4.42, 3.29, 45.39], [0.05, 0.01, 45.39], [2.95, 0.01, 45.53], [1.52, 3.29, 45.53], [3.98, 1.17, 45.55], [0.5, 2.13, 45.55], [3.98, 5.41, 45.55], [0.5, 4.45, 45.55], [2.37, 3.28, 44.23], [2.11, 0.01, 44.23], [4.99, 3.28, 43.19], [5.44, 0.01, 43.19], [1.53, 0.01, 41.99], [2.95, 3.29, 41.99], [5.93, 3.29, 41.98], [4.51, 0.01, 41.98], [0.93, 4.47, 41.98], [3.54, 5.39, 41.98], [0.94, 2.11, 41.98], [3.54, 1.19, 41.98], [5.42, 0.01, 40.76], [5.01, 3.29, 40.76], [2.03, 0.01, 39.72], [2.44, 3.29, 39.72], [4.49, 3.29, 38.5], [5.94, 0.01, 38.5], [2.95, 0.01, 38.5], [1.53, 3.29, 38.5], [3.92, 1.19, 38.5], [0.56, 2.11, 38.5], [3.92, 5.38, 38.5], [0.56, 4.47, 38.5], [2.44, 3.29, 37.28], [2.03, 0.01, 37.28], [5.01, 3.28, 36.24], [5.42, 0.01, 36.24], [1.51, 0.01, 35.02], [2.96, 3.29, 35.02], [5.93, 3.29, 35.02], [4.51, 0.01, 35.02], [0.94, 4.47, 35.02], [3.54, 5.38, 35.02], [0.94, 2.11, 35.02], [3.54, 1.19, 35.02], [5.42, 0.01, 33.8], [5.01, 3.29, 33.8], [2.03, 0.01, 32.75], [2.44, 3.29, 32.75], [4.49, 3.29, 31.54], [5.95, 0.01, 31.54], [2.95, 0.01, 31.54], [1.52, 3.29, 31.54], [3.93, 1.18, 31.53], [0.55, 2.11, 31.54], [3.93, 5.39, 31.54], [0.54, 4.46, 31.54], [2.45, 3.29, 30.33], [2.03, 0.0, 30.33], [5.0, 3.28, 29.26], [5.43, 0.0, 29.27], [1.51, 0.0, 28.07], [2.96, 3.28, 28.07], [5.93, 3.28, 28.05], [4.51, 0.0, 28.05], [0.94, 4.46, 28.05], [3.54, 5.38, 28.05], [0.94, 2.11, 28.06], [3.54, 1.18, 28.06], [5.43, 0.01, 26.83], [5.01, 3.28, 26.83]], "relaxed_positions_A": [[4.72, 3.28, 7.1], [5.71, 0.0, 7.1], [1.42, 6.56, 8.33], [3.05, 3.28, 8.33], [5.93, 3.28, 8.15], [4.51, 6.55, 8.15], [1.11, 2.09, 8.15], [3.36, 1.18, 8.15], [1.11, 4.46, 8.15], [3.36, 5.37, 8.15], [5.49, 6.56, 9.5], [4.95, 3.28, 9.5], [1.88, 6.56, 10.35], [2.59, 3.28, 10.35], [4.49, 3.28, 11.55], [5.94, 6.56, 11.55], [2.97, 6.56, 11.56], [1.5, 3.28, 11.56], [4.04, 5.34, 11.57], [0.43, 4.49, 11.57], [4.04, 1.21, 11.57], [0.43, 2.06, 11.57], [2.57, 3.28, 12.78], [1.9, 6.56, 12.78], [4.89, 3.28, 13.63], [5.55, 6.56, 13.63], [1.49, 6.56, 14.84], [2.98, 3.28, 14.84], [0.0, 3.28, 14.84], [4.47, 6.56, 14.84], [1.08, 2.07, 14.84], [3.4, 1.21, 14.84], [1.08, 4.49, 14.84], [3.4, 5.34, 14.84], [5.55, 0.0, 16.06], [4.89, 3.28, 16.06], [1.9, 6.56, 16.91], [2.57, 3.28, 16.91], [4.47, 3.28, 18.12], [0.0, 6.56, 18.12], [2.98, 6.56, 18.12], [1.49, 3.28, 18.12], [4.06, 5.34, 18.12], [0.41, 4.49, 18.12], [4.06, 1.21, 18.12], [0.41, 2.07, 18.12], [2.57, 3.28, 19.33], [1.9, 6.56, 19.33], [4.89, 3.28, 20.19], [5.55, 6.56, 20.19], [1.49, 0.0, 21.4], [2.98, 3.28, 21.4], [5.96, 3.28, 21.4], [4.48, 6.56, 21.4], [1.07, 2.06, 21.4], [3.4, 1.21, 21.4], [1.07, 4.49, 21.4], [3.4, 5.34, 21.4], [5.55, 6.56, 22.62], [4.89, 3.28, 22.62], [1.91, 0.0, 23.45], [2.56, 3.28, 23.45], [4.48, 3.28, 24.68], [5.96, 0.0, 24.68], [2.97, 0.0, 24.68], [1.5, 3.28, 24.68], [4.06, 5.35, 24.69], [0.41, 4.49, 24.69], [4.06, 1.21, 24.69], [0.41, 2.07, 24.69], [2.6, 3.28, 25.86], [1.87, 0.0, 25.86], [1.97, 0.0, 46.69], [2.5, 3.29, 46.69], [4.42, 3.29, 45.42], [0.05, 0.01, 45.42], [2.95, 0.01, 45.56], [1.52, 3.29, 45.56], [3.98, 1.17, 45.58], [0.5, 2.13, 45.58], [3.98, 5.41, 45.57], [0.5, 4.44, 45.57], [2.37, 3.28, 44.26], [2.11, 0.01, 44.26], [4.99, 3.28, 43.22], [5.44, 0.01, 43.22], [1.53, 0.01, 42.02], [2.95, 3.29, 42.02], [5.93, 3.28, 42.01], [4.51, 0.01, 42.01], [0.93, 4.46, 42.01], [3.54, 5.39, 42.01], [0.94, 2.11, 42.01], [3.54, 1.19, 42.0], [5.42, 0.01, 40.79], [5.01, 3.29, 40.79], [2.03, 0.0, 39.75], [2.44, 3.29, 39.75], [4.49, 3.28, 38.53], [5.94, 0.01, 38.53], [2.95, 0.01, 38.53], [1.53, 3.29, 38.53], [3.92, 1.19, 38.53], [0.56, 2.11, 38.53], [3.92, 5.38, 38.53], [0.56, 4.47, 38.53], [2.44, 3.28, 37.31], [2.03, 0.01, 37.31], [5.01, 3.28, 36.26], [5.42, 0.01, 36.26], [1.51, 0.01, 35.04], [2.96, 3.29, 35.04], [5.93, 3.28, 35.04], [4.51, 0.01, 35.04], [0.94, 4.47, 35.05], [3.54, 5.38, 35.05], [0.94, 2.1, 35.04], [3.54, 1.19, 35.04], [5.42, 0.01, 33.83], [5.01, 3.29, 33.83], [2.03, 0.0, 32.78], [2.44, 3.29, 32.78], [4.5, 3.28, 31.56], [5.94, 0.01, 31.55], [2.94, 0.01, 31.56], [1.53, 3.29, 31.56], [3.92, 1.18, 31.55], [0.56, 2.11, 31.55], [3.92, 5.39, 31.55], [0.56, 4.46, 31.55], [2.45, 3.29, 30.34], [2.02, 0.01, 30.34], [5.0, 3.28, 29.27], [5.44, 0.0, 29.27], [1.52, 0.0, 28.08], [2.95, 3.28, 28.08], [5.92, 3.28, 28.05], [4.51, 0.0, 28.05], [0.92, 4.46, 28.05], [3.55, 5.38, 28.05], [0.92, 2.1, 28.06], [3.55, 1.18, 28.06], [5.43, 0.0, 26.82], [5.0, 3.28, 26.82]], "largest_force_eV_per_A": 0.026}, "notes_on_the_results": {"warnings": ["In the slab of TbPO₄, the elements' potentials have shifted from the bulk's by amounts that differ by 0.51 eV, and their mean places its edges."]}, "run_times": ["structure search with the learned potential PET-MAD and D3 (144 atoms): 472 s on 16 vCPUs (AMD EPYC).", "r²SCAN+rVV10 potentials and edges of a bulk crystal in our DFT code, 2 runs (12 atoms): 5 to 7 s each on 16 vCPUs (AMD EPYC).", "HSE06 band edges of a bulk crystal in our DFT code (12 atoms): 29 s on 16 vCPUs (Intel Xeon).", "HSE06 band edges of a bulk crystal in our DFT code (12 atoms): 36 s on 16 vCPUs (AMD EPYC).", "r²SCAN+rVV10 relaxation of a slab in our DFT code, 3 runs (72 to 144 atoms): 107 to 528 s each on 16 vCPUs (AMD EPYC, Intel Xeon).", "r²SCAN+rVV10 single point of a slab in our DFT code, 3 runs (72 to 144 atoms): 30 to 286 s each on 16 vCPUs (AMD EPYC, Intel Xeon)."]}